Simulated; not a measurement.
{"formula": "Ti2Nb2Ir", "space_group": "I4/mmm", "property": "plasma frequency and Fermi velocity", "method": {"name": "r²SCAN", "program": "The DFT code and BoltzTraP2 26.3.1", "known_error": "In our tests on 28 metals, its plasma frequencies missed the measured ones by 13% in the median and were mostly too high, most of all in the magnets Fe and FeSn, at 1.7 and 2.6 times the measured."}, "notes": ["BoltzTraP2 interpolated the bands from 572 irreducible k-points. The sums over the Fermi surface are at 300 K, without spin–orbit coupling. The plasma frequency is Drude's, unscreened. All electrons are taken to have one mean free path λ, which isn't calculated. Correlations that make electrons heavier are left out."], "values": {"plasma_frequency_eV": 5.17, "rms_fermi_velocity_1e5_m_per_s": 4.6, "resistivity_times_mean_free_path_1e-16_ohm_m2": 8.71, "lowest_plasma_frequency_eV": 2.85, "highest_plasma_frequency_eV": 6.01, "resistivity_times_mean_free_path_along_best_axis_1e-16_ohm_m2": 6.45, "resistivity_times_mean_free_path_along_worst_axis_1e-16_ohm_m2": 29.0}, "structure": {"cell": {"a": 3.158, "c": 16.338}, "sites": [["Ti", "4e", 0, 0, 0.4048], ["Nb", "4e", 0, 0, 0.1993], ["Ir", "2a", 0, 0, 0]], "relaxed_in": "r²SCAN", "starting_structure": "a guess, made by putting other elements into a known structure and scaling its cell"}, "ground_state": {"method": "r²SCAN", "program": "dft", "energy_above_hull_meV_per_atom": 47, "magnetic_order": "none"}, "notes_on_the_results": {"notes": ["The plasma frequency is 6.01 eV in the ab plane and 2.85 along c, with a root mean square of 5.17. On their own k-mesh, these sums have 0.79 states per eV and atom at the Fermi level.", "The resistivity times λ is 6.45 × 10⁻¹⁶ Ω m² in the ab plane and 29.0 along c, with a harmonic mean of 8.71."]}, "run_times": {"this_property": ["r²SCAN single point with band energies, 4 runs (5 atoms, 675 k-points): from 11 s (bands at 108 k-points) to 18 s (bands at 320 k-points) on 4 vCPUs (AMD EPYC), summing to 60 s.", "r²SCAN single point with band energies (5 atoms, 675 k-points, bands at 572 k-points): 7 s on 16 vCPUs (AMD EPYC).", "BoltzTraP2, band interpolation and Boltzmann transport, 3 runs (5 atoms, 6 bands): from 4 s (108 irreducible k-points) to 7 s (572 irreducible k-points) on 4 vCPUs (AMD EPYC), summing to 17 s.", "Together these used 7.0 vCPU-minutes."]}}